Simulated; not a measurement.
{"material": "F-43m BN(100) on Pnma LaBO₃(101)", "family": "junctions of semiconductors and insulators", "design": {"substrate": "LaBO3", "film": "BN F-43m", "fit": 1}, "method": "One abrupt interface between two stoichiometric slabs in vacuum, at 0 K, with the film strained to the substrate. Indices are on the axes of each space group's standard setting. Each crystal was relaxed beforehand in r²SCAN+rVV10 in VASP. The learned potential PET-MAD ranked its faces and endings, and with D3 chose the arrangement, and but for magnetic metals and some other magnets set the film's thinning and inner displacements and each slab's far face, which DFT holds as they are. r²SCAN+rVV10 in our DFT code (PAW, 480 eV, dipole correction) relaxed up to 6 Å on each side of the interface, and the same atoms of each slab alone, for up to three pairs of endings. The values are those of the pair with the highest work of separation less the cost of its two cuts, which is the potential's less what the bare slabs gain in DFT. Band edges are those of the unstrained bulk crystals in HSE06, plus any spin–orbit shift from r²SCAN in VASP, lined up by the atoms' potentials in each slab's middle, and followed to the interface along any field there.", "check_against_measurements": {"summary": "The valence offsets were compared with published measurements on 103 pairs, whatever face was measured, and the conduction offsets on 40, many of them derived from measured gaps. They were 0.91 and 0.93 eV off (root mean square). Half of the valence offsets were within 0.38 eV, but 19 missed by over 1 eV, and the worst by 3.9 eV. Sorted afterwards, those with a face that is said to be made neutral by a partly filled plane, or with a warning of a field, did no better than predicting no change, and those with a gap of over 6 eV were about 1.2 eV off. The work and the dipole are unchecked. About a fifth of the library was added after this comparison: most of its magnets, ordered alloys and semimetals, every crystal of over 24 atoms, and those with Pr, Nd or a noble gas.", "properties": {"valence offset": {"bar": "missed, with a mean error in a change of 0.92 eV, against a bar of 0.35 and 1.76 for predicting no change", "least_change_taken_as_resolved": "0.95 eV"}, "conduction offset": {"bar": "missed, with a mean error in a change of 0.70 eV, against a bar of 0.35 and 1.42 for predicting no change", "least_change_taken_as_resolved": "0.95 eV"}}}, "known_limit": "Our DFT code often warns that a k-mesh, which is shifted off Γ, lacks the crystal's symmetry. For 107 bulk crystals with that warning, the HSE06 gaps were within 0.1 eV of VASP's. Its effect on the slabs is untested.", "warnings": ["Nothing tests how far the two crystals would react in time, or whether this interface could be grown. Other faces, endings or oxygen contents can give very different values."], "caution": "Some of these results are doubtful; see the notes after them.", "substrate": {"formula": "LaBO3", "space_group": "Pnma", "lattice_lengths_A": [5.806, 5.108, 8.235], "face": "(101)", "cells_in_the_ending": 1, "outer_planes_before_relaxing": "O₂, LaB at 0.4 Å, LaO₂ at 0.9 Å, BO at 1.2 Å", "on_the_relaxed_bare_face": "each element's outermost atom lies at a depth of 0.0 Å for O, 0.3 Å for B and 0.5 Å for La", "hse06_gap_eV": 6.73, "r2scan_rvv10_gap_without_spin_orbit_coupling_eV": 5.33, "spin_orbit_coupling_included": true, "bare_ionisation_energy_eV": 6.79, "bare_electron_affinity_eV": 0.05}, "film": {"formula": "BN", "space_group": "F-43m", "lattice_lengths_A": [3.611, 3.611, 3.611], "face": "(100)", "cells_in_the_ending": 2, "outer_planes_before_relaxing": "B, N₂ at 0.9 Å, B₂ at 1.8 Å, N₂ at 2.7 Å", "on_the_relaxed_bare_face": "each element's outermost atom lies at a depth of 0.0 Å for B and 0.4 Å for N", "note": "The lattice lengths are the unstrained crystal's, and the bare levels the strained film's.", "hse06_gap_eV": 5.79, "r2scan_rvv10_gap_without_spin_orbit_coupling_eV": 4.96, "spin_orbit_coupling_included": false, "bare_ionisation_energy_eV": 6.23, "bare_electron_affinity_eV": 0.43}, "fit": "8 cells of BN(100) on 1 of LaBO₃(101), with [011] along [010], in 51.5 Å² and 208 atoms; the film is strained by +0.0% and −1.3% in the plane and +0.3% along its normal", "values": {"valence_offset_eV": 2.28, "conduction_offset_eV": 1.34, "work_of_separation_J_per_m2": 1.65, "shortest_distance_across_A": 1.43, "interface_dipole_eV": 1.72, "alignment": "staggered (type II), with the lower conduction edge in LaBO₃ and the higher valence edge in BN"}, "standard_errors": {}, "definitions": {"valence_offset_eV": "The film's valence edge less the substrate's.", "conduction_offset_eV": "The film's conduction edge less the substrate's.", "work_of_separation_J_per_m2": "The energy to part the interface into two relaxed slabs, with the film still strained.", "shortest_distance_across_A": "The shortest distance between an atom of the substrate and one of the film.", "interface_dipole_eV": "How far joining raises the film's levels against the substrate's, from where a common vacuum level puts them."}, "search": ["the learned potential PET-MAD, with D3's dispersion, relaxed 32 placings of 2 pairs of endings, and has a work of separation of 1.86 J/m² for this one", "LaBO₃ ends, before relaxing and in one cell of its face, in O₂, LaB at 0.4 Å, LaO₂ at 0.9 Å, BO at 1.2 Å", "BN(100) is made neutral by a partly filled outer plane, and ends, before relaxing and in 2 cells of its face, in B, N₂ at 0.9 Å, B₂ at 1.8 Å, N₂ at 2.7 Å"], "other_endings": ["in the same DFT with BN ending in N, B₂ at 0.9 Å, N₂ at 1.8 Å, B₂ at 2.7 Å, which ranks 1.27 J/m² behind: valence offset −3.43 eV, conduction offset −4.37 eV, dipole +0.02 eV and work of separation 0.33 J/m², with a bare ionisation energy of 10.23 eV for BN and N–B nearest across (its joined cell's furthest atom, of B, moved 0.29 Å; less sure, for states deep in a bare slab's gap)"], "bonding": "shortest distance across 1.43 Å (B–O, the film's atom first); contacts within 1.17 times their covalent radii and 0.7 Å of both atoms' shortest: B–O 3.9 per nm² at 1.43–1.44 Å, N–La 5.8 per nm² at 2.52–2.88 Å, B–La 3.9 per nm² at 2.90–3.34 Å", "structure": {"cell_A": [[5.108, 0.0, 0.0], [0.0, 10.076, 0.0], [0.0, 0.0, 46.08]], "symbols": "O O La B O O La O B O O B O La O O B La O O O O La B O O La O B O O B O La O O B La O O O O La B O O La O B O O B O La O O B La O O O O La B O O La O B O O B O La O O B La O O B N N B B N N B B N N B B N N B B N N B B N N B B N N B B N N B B N N B B N N B B N N B B N N B B N N B B N N B B N N B B N N B B N N B B N N B B N N B B N N B B N N B B N N B B N N B B N N B B N N B B N N B B N N B B N N B B N N B B N N B B N N B B N N B", "substrate_atoms": 80, "positions_from_the_learned_potential_A": [[5.05, 9.9, 6.58], [2.61, 9.91, 6.59], [1.27, 1.94, 7.05], [3.83, 0.33, 6.93], [0.1, 4.09, 7.39], [2.45, 4.07, 7.42], [1.28, 8.26, 7.7], [3.84, 1.51, 7.68], [1.27, 4.73, 7.65], [3.83, 7.54, 8.26], [1.28, 5.94, 8.32], [3.83, 8.57, 9.16], [1.28, 1.77, 9.34], [3.83, 5.21, 9.08], [5.02, 9.14, 9.56], [2.65, 9.14, 9.57], [1.28, 2.99, 10.01], [3.83, 1.37, 10.1], [0.09, 3.54, 10.41], [2.46, 3.53, 10.42], [5.02, 6.49, 11.23], [2.64, 6.49, 11.23], [1.28, 8.62, 11.59], [3.83, 7.04, 11.66], [0.09, 0.85, 12.08], [2.46, 0.85, 12.08], [1.28, 4.75, 12.38], [3.83, 8.2, 12.38], [1.28, 1.44, 12.46], [3.83, 4.14, 13.07], [1.28, 2.51, 13.32], [3.83, 5.21, 13.93], [1.28, 8.52, 14.01], [3.83, 1.9, 14.01], [5.02, 5.8, 14.31], [2.64, 5.8, 14.31], [1.28, 9.69, 14.73], [3.83, 8.07, 14.81], [0.09, 0.17, 15.15], [2.46, 0.17, 15.15], [5.02, 3.14, 15.99], [2.64, 3.14, 15.99], [1.28, 5.31, 16.32], [3.83, 3.69, 16.41], [0.09, 7.59, 16.82], [2.46, 7.59, 16.82], [1.28, 1.41, 17.12], [3.83, 4.86, 17.13], [1.28, 8.17, 17.21], [3.83, 0.8, 17.82], [1.28, 9.24, 18.06], [3.83, 1.87, 18.67], [1.28, 5.18, 18.75], [3.83, 8.63, 18.76], [5.02, 2.45, 19.06], [2.64, 2.45, 19.06], [1.27, 6.34, 19.46], [3.84, 4.73, 19.54], [0.08, 6.88, 19.89], [2.44, 6.92, 19.88], [5.01, 9.87, 20.87], [2.64, 9.91, 20.63], [1.29, 2.01, 21.07], [3.79, 0.38, 21.13], [0.1, 4.26, 21.69], [2.45, 4.39, 21.5], [1.3, 8.11, 21.79], [3.75, 1.58, 21.8], [1.29, 4.88, 22.02], [3.85, 7.45, 22.47], [1.3, 5.91, 22.94], [3.7, 8.4, 23.43], [1.09, 1.54, 23.7], [3.82, 5.28, 23.54], [4.75, 8.6, 24.35], [2.66, 9.24, 23.46], [1.31, 2.8, 24.23], [3.81, 1.16, 24.24], [0.11, 3.5, 24.58], [2.52, 3.36, 24.07], [4.22, 1.0, 39.5], [2.95, 1.0, 39.11], [0.38, 1.0, 39.11], [2.94, 9.82, 38.2], [0.39, 9.82, 38.2], [1.67, 9.83, 37.29], [1.67, 2.25, 37.29], [4.22, 1.0, 36.38], [1.67, 1.0, 36.38], [2.94, 1.0, 35.49], [0.39, 1.0, 35.49], [2.94, 9.82, 34.58], [0.39, 9.82, 34.58], [1.67, 9.82, 33.68], [1.67, 2.26, 33.68], [4.22, 1.0, 32.77], [1.67, 1.0, 32.77], [2.94, 1.0, 31.87], [0.39, 1.0, 31.87], [0.39, 2.26, 30.96], [0.39, 9.82, 30.96], [1.67, 9.82, 30.06], [1.67, 2.26, 30.06], [4.22, 1.0, 29.16], [1.67, 1.0, 29.15], [2.96, 1.0, 28.25], [0.37, 1.0, 28.26], [0.36, 2.27, 27.38], [0.34, 9.8, 27.35], [1.66, 9.81, 26.46], [1.66, 2.26, 26.47], [1.58, 0.99, 26.11], [4.22, 6.04, 39.5], [2.95, 6.04, 39.11], [0.38, 6.04, 39.11], [2.94, 4.78, 38.2], [0.39, 4.78, 38.2], [1.67, 4.8, 37.29], [1.67, 7.29, 37.29], [4.22, 6.04, 36.38], [1.67, 6.04, 36.38], [2.94, 6.04, 35.49], [0.39, 6.04, 35.49], [2.94, 4.78, 34.58], [0.39, 4.78, 34.58], [1.67, 4.78, 33.68], [1.67, 7.3, 33.68], [4.22, 6.04, 32.77], [1.67, 6.04, 32.77], [2.94, 6.04, 31.87], [0.39, 6.04, 31.87], [0.39, 7.3, 30.96], [0.39, 4.78, 30.96], [1.67, 4.78, 30.06], [1.67, 7.3, 30.06], [4.22, 6.04, 29.15], [1.67, 6.05, 29.14], [2.96, 6.04, 28.24], [0.38, 6.05, 28.25], [0.35, 7.31, 27.32], [0.37, 4.79, 27.34], [1.68, 4.78, 26.45], [1.67, 7.31, 26.43], [1.65, 6.05, 26.08], [1.67, 3.52, 39.5], [0.4, 3.52, 39.11], [2.94, 3.52, 39.11], [0.39, 2.26, 38.2], [2.94, 2.26, 38.2], [4.22, 2.28, 37.29], [4.22, 4.77, 37.29], [1.67, 3.52, 36.38], [4.22, 3.52, 36.38], [0.39, 3.52, 35.49], [2.94, 3.52, 35.49], [0.39, 2.26, 34.58], [2.94, 2.26, 34.58], [4.22, 2.26, 33.68], [4.22, 4.78, 33.68], [1.67, 3.52, 32.77], [4.22, 3.52, 32.77], [0.39, 3.52, 31.87], [2.94, 3.52, 31.87], [2.94, 4.78, 30.96], [2.94, 2.26, 30.96], [4.22, 2.26, 30.06], [4.22, 4.78, 30.06], [1.67, 3.53, 29.16], [4.22, 3.53, 29.16], [0.4, 3.53, 28.26], [2.94, 3.53, 28.26], [2.98, 4.77, 27.33], [2.98, 2.29, 27.36], [4.22, 2.3, 26.47], [4.21, 4.75, 26.43], [4.48, 3.53, 25.8], [1.67, 8.56, 39.5], [0.4, 8.56, 39.11], [2.94, 8.56, 39.11], [0.39, 7.3, 38.2], [2.94, 7.3, 38.2], [4.22, 7.32, 37.29], [4.22, 9.81, 37.29], [1.67, 8.56, 36.38], [4.22, 8.56, 36.38], [0.39, 8.56, 35.49], [2.94, 8.56, 35.49], [0.39, 7.3, 34.58], [2.94, 7.3, 34.58], [4.22, 7.3, 33.68], [4.22, 9.82, 33.68], [1.67, 8.56, 32.77], [4.22, 8.56, 32.77], [0.39, 8.56, 31.87], [2.94, 8.56, 31.87], [2.94, 9.82, 30.96], [2.94, 7.3, 30.96], [4.22, 7.3, 30.06], [4.22, 9.82, 30.06], [1.67, 8.56, 29.15], [4.22, 8.56, 29.16], [0.39, 8.56, 28.26], [2.94, 8.56, 28.26], [2.98, 9.8, 27.34], [2.99, 7.32, 27.32], [4.22, 7.34, 26.43], [4.2, 9.79, 26.43], [4.36, 8.55, 25.72]], "relaxed_positions_A": [[5.05, 9.9, 6.58], [2.61, 9.91, 6.59], [1.27, 1.94, 7.05], [3.83, 0.33, 6.93], [0.1, 4.09, 7.39], [2.45, 4.07, 7.42], [1.28, 8.26, 7.7], [3.84, 1.51, 7.68], [1.27, 4.73, 7.65], [3.83, 7.54, 8.26], [1.28, 5.94, 8.32], [3.83, 8.57, 9.16], [1.28, 1.77, 9.34], [3.83, 5.21, 9.08], [5.02, 9.14, 9.56], [2.65, 9.14, 9.57], [1.28, 2.99, 10.01], [3.83, 1.37, 10.1], [0.09, 3.54, 10.41], [2.46, 3.53, 10.42], [5.02, 6.49, 11.23], [2.64, 6.49, 11.23], [1.28, 8.62, 11.59], [3.83, 7.04, 11.66], [0.09, 0.85, 12.08], [2.46, 0.85, 12.08], [1.28, 4.75, 12.38], [3.83, 8.2, 12.38], [1.28, 1.44, 12.46], [3.83, 4.14, 13.07], [1.28, 2.51, 13.32], [3.83, 5.21, 13.93], [1.28, 8.52, 14.01], [3.83, 1.9, 14.01], [5.02, 5.8, 14.31], [2.64, 5.8, 14.31], [1.28, 9.69, 14.73], [3.83, 8.07, 14.81], [0.09, 0.17, 15.15], [2.46, 0.17, 15.15], [5.02, 3.14, 15.99], [2.64, 3.14, 15.99], [1.28, 5.31, 16.32], [3.83, 3.69, 16.41], [0.09, 7.59, 16.82], [2.46, 7.59, 16.82], [1.28, 1.41, 17.12], [3.83, 4.86, 17.13], [1.28, 8.17, 17.21], [3.83, 0.8, 17.82], [1.28, 9.24, 18.06], [3.83, 1.87, 18.67], [1.28, 5.18, 18.75], [3.83, 8.63, 18.76], [5.02, 2.45, 19.06], [2.64, 2.45, 19.06], [1.26, 6.34, 19.46], [3.83, 4.73, 19.58], [0.07, 6.88, 19.88], [2.44, 6.93, 19.87], [5.0, 9.85, 20.88], [2.64, 9.89, 20.62], [1.28, 2.0, 21.1], [3.78, 0.36, 21.14], [0.07, 4.24, 21.7], [2.43, 4.38, 21.49], [1.29, 8.08, 21.82], [3.75, 1.56, 21.8], [1.26, 4.86, 22.03], [3.83, 7.42, 22.45], [1.28, 5.89, 22.95], [3.71, 8.38, 23.39], [1.09, 1.52, 23.65], [3.81, 5.27, 23.6], [4.76, 8.59, 24.3], [2.66, 9.22, 23.44], [1.32, 2.77, 24.22], [3.81, 1.14, 24.24], [0.13, 3.48, 24.56], [2.54, 3.33, 24.04], [4.25, 0.98, 39.49], [2.99, 0.98, 39.1], [0.41, 0.98, 39.1], [2.98, 9.8, 38.19], [0.42, 9.8, 38.19], [1.7, 9.81, 37.28], [1.7, 2.23, 37.28], [4.25, 0.98, 36.37], [1.7, 0.98, 36.37], [2.98, 0.98, 35.48], [0.42, 0.98, 35.48], [2.98, 9.8, 34.57], [0.42, 9.8, 34.57], [1.7, 9.8, 33.67], [1.7, 2.24, 33.67], [4.25, 0.98, 32.76], [1.7, 0.98, 32.76], [2.98, 0.98, 31.86], [0.42, 0.98, 31.86], [0.42, 2.24, 30.95], [0.42, 9.8, 30.95], [1.7, 9.8, 30.05], [1.7, 2.24, 30.05], [4.25, 0.98, 29.15], [1.7, 0.98, 29.14], [2.99, 0.99, 28.24], [0.4, 0.98, 28.25], [0.39, 2.25, 27.36], [0.38, 9.78, 27.34], [1.7, 9.77, 26.44], [1.69, 2.24, 26.41], [1.6, 0.95, 26.11], [4.25, 6.02, 39.49], [2.99, 6.02, 39.1], [0.41, 6.02, 39.1], [2.98, 4.76, 38.19], [0.42, 4.76, 38.19], [1.7, 4.77, 37.28], [1.7, 7.27, 37.28], [4.25, 6.02, 36.37], [1.7, 6.02, 36.37], [2.98, 6.02, 35.48], [0.42, 6.02, 35.48], [2.98, 4.76, 34.57], [0.42, 4.76, 34.57], [1.7, 4.76, 33.67], [1.7, 7.28, 33.67], [4.25, 6.02, 32.76], [1.7, 6.02, 32.76], [2.98, 6.02, 31.86], [0.42, 6.02, 31.86], [0.42, 7.28, 30.95], [0.42, 4.76, 30.95], [1.7, 4.76, 30.05], [1.7, 7.28, 30.05], [4.25, 6.02, 29.13], [1.71, 6.02, 29.12], [3.0, 6.02, 28.22], [0.41, 6.02, 28.23], [0.39, 7.28, 27.3], [0.4, 4.77, 27.32], [1.71, 4.76, 26.43], [1.7, 7.29, 26.41], [1.67, 6.03, 26.05], [1.7, 3.5, 39.49], [0.43, 3.5, 39.1], [2.97, 3.5, 39.1], [0.42, 2.24, 38.19], [2.98, 2.24, 38.19], [4.25, 2.26, 37.28], [4.25, 4.75, 37.28], [1.7, 3.5, 36.37], [4.25, 3.5, 36.37], [0.42, 3.5, 35.48], [2.98, 3.5, 35.48], [0.42, 2.24, 34.57], [2.98, 2.24, 34.57], [4.25, 2.24, 33.67], [4.25, 4.76, 33.67], [1.7, 3.5, 32.76], [4.25, 3.5, 32.76], [0.42, 3.5, 31.86], [2.98, 3.5, 31.86], [2.98, 4.76, 30.95], [2.98, 2.24, 30.95], [4.25, 2.24, 30.05], [4.25, 4.76, 30.05], [1.7, 3.51, 29.14], [4.25, 3.51, 29.15], [0.43, 3.51, 28.25], [2.97, 3.5, 28.24], [3.01, 4.74, 27.31], [3.01, 2.26, 27.33], [4.25, 2.27, 26.45], [4.24, 4.73, 26.4], [4.52, 3.5, 25.8], [1.7, 8.54, 39.49], [0.43, 8.54, 39.1], [2.97, 8.54, 39.1], [0.42, 7.28, 38.19], [2.98, 7.28, 38.19], [4.25, 7.29, 37.28], [4.25, 9.79, 37.28], [1.7, 8.54, 36.37], [4.25, 8.54, 36.37], [0.42, 8.54, 35.48], [2.98, 8.54, 35.48], [0.42, 7.28, 34.57], [2.98, 7.28, 34.57], [4.25, 7.28, 33.67], [4.25, 9.8, 33.67], [1.7, 8.54, 32.76], [4.25, 8.54, 32.76], [0.42, 8.54, 31.86], [2.98, 8.54, 31.86], [2.98, 9.8, 30.95], [2.98, 7.28, 30.95], [4.25, 7.28, 30.05], [4.25, 9.8, 30.05], [1.7, 8.54, 29.13], [4.25, 8.54, 29.14], [0.42, 8.54, 28.24], [2.97, 8.54, 28.24], [3.01, 9.78, 27.32], [3.02, 7.3, 27.3], [4.25, 7.32, 26.39], [4.25, 9.77, 26.4], [4.41, 8.53, 25.69]], "largest_force_eV_per_A": 0.206}, "notes_on_the_results": {"warnings": ["The slab of BN carries a field, by which its levels are put 0.14 eV higher at the interface than in its middle. The values are less sure for that.", "BN's bare levels, and so the dipole, are those of its partly filled plane, and may be far from a real surface's. So may the line-up, where the crystals hardly bond."]}, "run_times": ["structure search with the learned potential PET-MAD and D3 (208 atoms): 1,118 s on 16 vCPUs (AMD EPYC).", "r²SCAN+rVV10 potentials and edges of a bulk crystal in our DFT code, 2 runs (2 to 20 atoms): 5 to 9 s each on 16 vCPUs (AMD EPYC).", "HSE06 band edges of a bulk crystal in our DFT code, 2 runs (2 to 20 atoms): 6 to 14 s each on 16 vCPUs (AMD EPYC).", "r²SCAN+rVV10 relaxation of a slab in our DFT code, 5 runs (80 to 208 atoms): 66 to 681 s each on 16 vCPUs (AMD EPYC, Intel Xeon).", "r²SCAN+rVV10 single point of a slab in our DFT code, 5 runs (80 to 208 atoms): 24 to 126 s each on 16 vCPUs (AMD EPYC, Intel Xeon)."]}